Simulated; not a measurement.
{"material": "I4/mcm Nb₅Si₃(100) on I4/mmm Ba₄As₂O(001)", "family": "metals on semiconductors and insulators", "design": {"substrate": "Ba4As2O", "film": "Nb5Si3", "fit": 1}, "method": "One abrupt interface between two stoichiometric slabs in vacuum, at 0 K, with the film strained to the substrate. Indices are on the axes of each space group's standard setting. Each crystal was relaxed beforehand in r²SCAN+rVV10 in VASP. The learned potential PET-MAD ranked its faces and endings, and with D3 chose the arrangement, and but for magnetic metals and some other magnets set the film's thinning and inner displacements and each slab's far face, which DFT holds as they are. r²SCAN+rVV10 in our DFT code (PAW, 480 eV, dipole correction) relaxed up to 6 Å on each side of the interface, and the same atoms of each slab alone, for up to three pairs of endings. The values are those of the pair with the highest work of separation less the cost of its two cuts, which is the potential's less what the bare slabs gain in DFT. Band edges are those of the unstrained bulk crystals in HSE06, plus any spin–orbit shift from r²SCAN in VASP, lined up by the atoms' potentials in each slab's middle, and followed to the interface along any field there.", "check_against_measurements": {"summary": "The barriers were compared with published measurements on 249 pairs, whatever face was measured and with a pair's two barriers related by its measured gap, and were 0.45 eV off for electrons and 0.53 for holes (root mean square), with the largest misses on wide gaps. Their differences between two substrates under one metal beat predicting none, though for electrons only narrowly without the gaps of over 5 eV, but those between two metals on one substrate didn't: they were 0.44 eV off against 0.38, though 70% of those measured at 0.2 eV or more had the right sign. The works were compared with those of 62 pairs, mostly from liquid drops on ceramics or glass and then raised by 28% (the median by which the solid metals' calculated surface energies exceed their liquids' measured surface tensions), and were 0.76 J/m² too high on average, most of all on nitrides, SiC and diamond, and their differences were worse than predicting none (1.04 against 0.54 J/m²). The dipole is unchecked. Where two metals' barriers were calculated to differ by 0.65 eV or more, the measured difference was typically a third of that, so a ranking of metals is the calculation's, and may not hold in real contacts. The 25 electron barriers that were calculated at 0.6 eV or less, with 1.5 eV or more for holes, were 0.5 eV too low on average. About a fifth of the library was added after this comparison: most of its magnets, ordered alloys and semimetals, every crystal of over 24 atoms, and those with Pr, Nd or a noble gas. Eleven electron barriers with those metals, seven of them Cr's, were then 0.77 eV off, or 0.43 without Cr on BN, which was 2.2 eV too low. Three more were stopped unfinished.", "properties": {"electron barrier": {"bar": "missed, with an error in a change of substrate of 0.63 eV, against a bar of 0.40 and 1.31 for predicting no change", "least_change_taken_as_resolved": "0.65 eV"}, "hole barrier": {"bar": "missed, with an error in a change of substrate of 0.80 eV, against a bar of 0.40 and 1.71 for predicting no change", "least_change_taken_as_resolved": "0.8 eV"}}, "failed": {"a barrier's change between two metals on one substrate": "an error of 0.44 eV, against a bar of 0.40 and 0.38 for predicting no change", "work of separation": "an error in a change of 1.04 J/m², against a bar of 0.45 and 0.54 for predicting no change"}}, "known_limit": "Against measurements of liquid metals on crystals with a gap, this method's works of separation did worse than predicting no change. They are those of ideal, clean faces, and can be many times the measured ones, above all on diamond, SiC and nitrides. Our DFT code often warns that a k-mesh, which is shifted off Γ, lacks the crystal's symmetry. For 107 bulk crystals with that warning, the HSE06 gaps were within 0.1 eV of VASP's. Its effect on the slabs is untested.", "warnings": ["Nothing tests how far the two crystals would react in time, or whether this interface could be grown. Other faces, endings or oxygen contents can give very different values."], "caution": "Some of these results are doubtful; see the notes after them.", "substrate": {"formula": "Ba4As2O", "space_group": "I4/mmm", "lattice_lengths_A": [5.136, 5.136, 17.242], "face": "(001)", "cells_in_the_ending": 1, "outer_planes_before_relaxing": "Ba, As at 0.7 Å", "on_the_relaxed_bare_face": "each element's outermost atom lies at a depth of 0.0 Å for Ba, 0.7 Å for As and 2.5 Å for O", "hse06_gap_eV": 1.13, "r2scan_rvv10_gap_without_spin_orbit_coupling_eV": 0.94, "spin_orbit_coupling_included": true, "bare_ionisation_energy_eV": 3.28, "bare_electron_affinity_eV": 2.15}, "film": {"formula": "Nb5Si3", "space_group": "I4/mcm", "lattice_lengths_A": [10.031, 10.031, 5.051], "face": "(100)", "cells_in_the_ending": 1, "outer_planes_before_relaxing": "Nb₂, Si₂ at 0.5 Å, Nb₂ at 1.4 Å, Nb₂Si₂ at 2.2 Å", "on_the_relaxed_bare_face": "each element's outermost atom lies at a depth of 0.0 Å for Nb and 0.4 Å for Si", "note": "The lattice lengths are the unstrained crystal's, and the bare levels the strained film's.", "bare_work_function_eV": 4.4}, "fit": "1 cell of Nb₅Si₃(100) on 2 of Ba₄As₂O(001), with [001] along [010], in 52.8 Å² and 90 atoms; the film is strained by +2.4% and +1.7% in the plane and −0.9% along its normal", "values": {"electron_barrier_eV": 0.58, "hole_barrier_eV": 0.55, "work_of_separation_J_per_m2": 1.62, "shortest_distance_across_A": 2.67, "interface_dipole_eV": 1.68}, "standard_errors": {"work_of_separation_J_per_m2": 0.08, "electron_barrier_eV": 0.38, "hole_barrier_eV": 0.38, "interface_dipole_eV": 0.21, "shortest_distance_across_A": 0.03}, "definitions": {"electron_barrier_eV": "The substrate's conduction edge less the Fermi level.", "hole_barrier_eV": "The Fermi level less the substrate's valence edge.", "work_of_separation_J_per_m2": "The energy to part the interface into two relaxed slabs, with the film still strained.", "shortest_distance_across_A": "The shortest distance between an atom of the substrate and one of the film.", "interface_dipole_eV": "How far joining raises the film's levels against the substrate's, from where a common vacuum level puts them.", "standard_errors": "Rough allowances for tied endings, a field in a slab, charge in r²SCAN's bands or a semimetal's gap on the k-mesh. They aren't statistical, and leave out the method's own error."}, "search": ["the learned potential PET-MAD, with D3's dispersion, relaxed 30 placings of 3 pairs of endings, and has a work of separation of 1.57 J/m² for this one", "Ba₄As₂O ends, before relaxing and in one cell of its face, in Ba, As at 0.7 Å", "Nb₅Si₃ ends, before relaxing and in one cell of its face, in Nb₂, Si₂ at 0.5 Å, Nb₂ at 1.4 Å, Nb₂Si₂ at 2.2 Å"], "other_endings": ["in the same DFT with Nb₅Si₃ ending in Nb₂, Nb₂Si₂ at 0.8 Å, Nb₂ at 1.5 Å, Si₂ at 2.4 Å, which ranks 0.34 J/m² behind: electron barrier −0.19 eV, hole barrier 1.32 eV, dipole +2.11 eV and work of separation 1.45 J/m², with a bare work function of 4.06 eV for Nb₅Si₃ and Nb–As nearest across (its joined cell's furthest atom, of As, moved 1.84 Å; less sure, for charge in r²SCAN's own bands, a negative barrier, a rearranged joined cell and the start of a reaction or of mixing)", "in the same DFT with Nb₅Si₃ ending in Si₂, Nb₂ at 0.5 Å, Nb₂ at 1.2 Å, Si₂ at 1.7 Å, which ranks 0.59 J/m² behind: electron barrier 0.29 eV, hole barrier 0.84 eV, dipole +2.13 eV and work of separation 1.20 J/m², with a bare work function of 4.57 eV for Nb₅Si₃ and Si–As nearest across (its joined cell's furthest atom, of Ba, moved 1.73 Å; less sure, for a rearranged joined cell)", "another pair of endings ties with the first, in this ranking or in the potential's alone, so its values could have come first"], "bonding": "shortest distance across 2.67 Å (Nb–As, the film's atom first); contacts within 1.17 times their covalent radii and 0.7 Å of both atoms' shortest: Nb–As 3.8 per nm² at 2.67–2.69 Å, Nb–Ba 3.8 per nm² at 3.23–3.69 Å, Si–Ba 5.7 per nm² at 3.31–3.44 Å", "structure": {"cell_A": [[5.136, 0.0, 0.0], [0.0, 10.272, 0.0], [0.0, 0.0, 53.76]], "symbols": "Ba As Ba Ba O As Ba Ba As Ba Ba O As Ba Ba As Ba Ba O As Ba Ba As Ba Ba O As Ba Ba As Ba Ba O As Ba Ba As Ba Ba O As Ba Nb Nb Si Si Nb Nb Nb Nb Si Si Nb Nb Si Si Nb Nb Nb Nb Si Si Nb Nb Nb Nb Si Si Nb Nb Si Si Nb Nb Nb Nb Si Si Nb Nb Nb Nb Si Si Nb Nb Si Si Nb Nb", "substrate_atoms": 42, "positions_from_the_learned_potential_A": [[0.0, 0.01, 7.08], [2.56, 2.57, 7.81], [2.57, 0.0, 10.06], [5.13, 2.57, 10.06], [0.0, 0.0, 9.64], [2.57, 2.57, 12.55], [0.0, 0.0, 13.23], [2.57, 2.57, 15.81], [0.0, 0.0, 16.49], [0.0, 2.57, 18.83], [2.57, 0.0, 18.83], [2.57, 2.57, 18.83], [0.0, 0.0, 21.17], [2.57, 2.57, 21.85], [0.0, 0.0, 24.43], [2.57, 2.57, 25.11], [2.6, 0.0, 27.32], [0.02, 2.51, 28.0], [0.04, 0.08, 27.11], [2.67, 2.77, 30.33], [1.37, 9.81, 31.11], [0.0, 5.15, 7.08], [2.56, 7.7, 7.81], [2.57, 5.14, 10.06], [5.13, 7.71, 10.06], [0.0, 5.14, 9.64], [2.57, 7.7, 12.55], [0.0, 5.14, 13.23], [2.57, 7.7, 15.81], [0.0, 5.14, 16.49], [0.0, 7.7, 18.83], [2.57, 5.14, 18.83], [2.57, 7.7, 18.83], [0.0, 5.14, 21.17], [2.57, 7.7, 21.85], [0.0, 5.14, 24.43], [2.57, 7.7, 25.11], [2.52, 5.08, 27.29], [5.11, 7.75, 27.41], [5.08, 5.04, 27.64], [2.52, 7.58, 29.43], [4.77, 5.62, 30.42], [1.48, 2.24, 46.68], [4.04, 3.71, 46.68], [1.47, 9.97, 46.24], [4.04, 6.25, 46.24], [1.48, 5.16, 45.48], [4.05, 0.8, 45.48], [0.19, 8.11, 44.74], [2.76, 8.11, 44.75], [0.19, 2.98, 44.6], [2.76, 2.98, 44.6], [1.47, 0.77, 43.84], [4.05, 5.19, 43.84], [1.48, 6.43, 43.09], [4.04, 9.79, 43.1], [1.48, 3.79, 42.47], [4.05, 2.17, 42.47], [4.04, 7.33, 41.92], [1.48, 8.9, 41.92], [4.04, 4.66, 41.34], [1.48, 1.3, 41.34], [4.05, 0.08, 40.47], [1.47, 5.87, 40.47], [2.76, 2.98, 39.71], [0.19, 2.98, 39.72], [2.76, 8.11, 39.71], [0.19, 8.11, 39.71], [4.04, 5.87, 38.96], [1.48, 0.08, 38.96], [4.05, 1.3, 38.09], [1.47, 4.66, 38.09], [4.04, 8.89, 37.52], [1.48, 7.32, 37.52], [1.48, 2.18, 36.94], [4.05, 3.77, 36.94], [1.46, 9.77, 36.37], [4.06, 6.44, 36.35], [1.49, 5.18, 35.57], [4.04, 0.79, 35.59], [0.2, 8.1, 34.67], [2.76, 8.11, 34.7], [0.19, 2.98, 34.76], [2.77, 2.98, 34.78], [1.46, 0.78, 34.06], [4.07, 5.18, 33.99], [1.55, 6.25, 33.16], [4.0, 9.98, 33.24], [1.52, 3.66, 32.62], [4.01, 2.24, 32.61]], "relaxed_positions_A": [[0.0, 0.01, 7.08], [2.56, 2.57, 7.81], [2.57, 0.0, 10.06], [5.13, 2.57, 10.06], [0.0, 0.0, 9.64], [2.57, 2.57, 12.55], [0.0, 0.0, 13.23], [2.57, 2.57, 15.81], [0.0, 0.0, 16.49], [0.0, 2.57, 18.83], [2.57, 0.0, 18.83], [2.57, 2.57, 18.83], [0.0, 0.0, 21.17], [2.57, 2.57, 21.85], [0.0, 0.0, 24.43], [2.57, 2.57, 25.11], [2.59, -0.04, 27.28], [0.0, 2.5, 27.93], [0.03, 0.07, 27.07], [2.63, 2.74, 30.36], [1.39, 9.74, 31.16], [0.0, 5.15, 7.08], [2.56, 7.7, 7.81], [2.57, 5.14, 10.06], [5.13, 7.71, 10.06], [0.0, 5.14, 9.64], [2.57, 7.7, 12.55], [0.0, 5.14, 13.23], [2.57, 7.7, 15.81], [0.0, 5.14, 16.49], [0.0, 7.7, 18.83], [2.57, 5.14, 18.83], [2.57, 7.7, 18.83], [0.0, 5.14, 21.17], [2.57, 7.7, 21.85], [0.0, 5.14, 24.43], [2.57, 7.7, 25.11], [2.51, 5.12, 27.27], [5.11, 7.74, 27.39], [5.06, 5.04, 27.64], [2.52, 7.6, 29.38], [4.74, 5.65, 30.46], [1.5, 2.24, 46.74], [4.07, 3.71, 46.74], [1.5, 9.97, 46.3], [4.06, 6.25, 46.3], [1.5, 5.16, 45.54], [4.07, 0.8, 45.54], [0.22, 8.11, 44.8], [2.78, 8.11, 44.81], [0.22, 2.98, 44.66], [2.79, 2.97, 44.66], [1.5, 0.76, 43.9], [4.07, 5.19, 43.9], [1.5, 6.43, 43.15], [4.07, 9.79, 43.15], [1.5, 3.79, 42.53], [4.07, 2.17, 42.53], [4.07, 7.33, 41.98], [1.5, 8.9, 41.98], [4.07, 4.65, 41.4], [1.5, 1.3, 41.4], [4.07, 0.08, 40.53], [1.5, 5.87, 40.53], [2.78, 2.97, 39.77], [0.22, 2.98, 39.78], [2.79, 8.11, 39.77], [0.22, 8.11, 39.77], [4.06, 5.87, 39.02], [1.51, 0.08, 39.02], [4.07, 1.3, 38.14], [1.5, 4.65, 38.15], [4.07, 8.89, 37.57], [1.5, 7.33, 37.57], [1.5, 2.18, 36.99], [4.08, 3.77, 36.99], [1.49, 9.77, 36.41], [4.08, 6.44, 36.4], [1.5, 5.17, 35.63], [4.07, 0.8, 35.65], [0.22, 8.1, 34.72], [2.78, 8.1, 34.74], [0.21, 2.99, 34.79], [2.8, 2.99, 34.83], [1.5, 0.79, 34.11], [4.07, 5.19, 34.06], [1.55, 6.23, 33.23], [4.02, 9.98, 33.3], [1.59, 3.66, 32.64], [3.99, 2.23, 32.63]], "largest_force_eV_per_A": 0.044}, "notes_on_the_results": {"warnings": ["The joined cell has rearranged, moving an atom of Ba in Ba₄As₂O by 1.6 Å, and another search could end elsewhere.", "The crystals have begun to react or mix, and the values include that. These atoms have lost at least half of their shortest bonds to their own crystal, and are bonded to the other: 1 Ba of Ba₄As₂O (from O to Nb)."]}, "run_times": ["structure search with the learned potential PET-MAD and D3 (90 atoms): 211 s on 16 vCPUs (AMD EPYC).", "r²SCAN+rVV10 potentials and edges of a bulk crystal in our DFT code (7 atoms): 6 s on 16 vCPUs (AMD EPYC).", "HSE06 band edges of a bulk crystal in our DFT code (7 atoms): 10 s on 16 vCPUs (AMD EPYC).", "r²SCAN+rVV10 relaxation of a slab in our DFT code, 7 runs (42 to 90 atoms): 59 to 459 s each on 16 vCPUs (AMD EPYC, Intel Xeon).", "r²SCAN+rVV10 single point of a slab in our DFT code, 7 runs (42 to 90 atoms): 46 to 350 s each on 16 vCPUs (Intel Xeon)."]}